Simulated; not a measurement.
{"reaction": "WO(OH)3Cl + H2O → WO(OH)4 + HCl", "what": "Protolysis in the gas: the OH of H2O takes the place of Cl on W, and that leaves with its H.", "about": "One reaction of two uncharged molecules in the gas. The first is a precursor for atomic layer or chemical vapour deposition, a fragment of one or the product of its earlier exchanges, and the other a co-reactant, etchant, by-product or radical that it may meet. Such reactions run where doses overlap, and are only analogues of those on a surface. The reaction was listed by rule, so the same pair may react faster in another way, and its molecules may never have been made. Each is taken as a monomer, though some, such as BH3 and many of Al's, dimerise. Formulas show which atoms are joined, and no multiple bonds.", "method": {"program": "PySCF 2.15.1, in Gaussian basis sets with density fitting. Elements beyond Kr have scalar-relativistic core potentials, and lighter ones no relativity.", "search": "The learned potential OrbMol-v2 searched each molecule's shapes, conformers and spins. It sought the path from random guesses with the bonds half made, and by drawing the free molecules together, and followed each saddle down on both sides. Isomers of one complex are taken to interconvert freely.", "structures": "The lowest few forms of each molecule and the lowest path's saddles were relaxed in ωB97X-D3(BJ), in def2-TZVP with def2-SVP on C and H. So were that path's intermediates, and the reactants' complex and the deepest one where the potential binds them by over 34 kJ/mol, in one whole spin. That functional also gave the harmonic vibrations (by finite differences), the dipoles, the Mayer bond orders and the Hirshfeld charges, whose free atoms are spherical, spin-restricted Hartree–Fock ones.", "energies": "Single points on those structures in def2-TZVPD, with no counterpoise correction. ωB97M-V is the main method, and each molecule has the spin that is lowest in it. Open shells are unrestricted, and so is a singlet saddle, pair's complex or molecule with a partly filled d shell, where ωB97X-D3(BJ) finds that lower. Those states were tested for stability only in that functional, from which the others start. The d⁰ molecules of Cr, Ru and Os were tested too, unless a doubt says otherwise, but are taken as open shells only where all four functionals prefer that by 8 kJ/mol or more, since exact exchange favours it. Other singlet molecules are restricted and untested. r²SCAN has no exact exchange, and usually puts barriers too low. Spin–orbit coupling is left out, but for the levels of free O, OH and halogen atoms, which are from separate first-order PBE0 runs in our DFT code.", "CCSD(T)": "On restricted Hartree–Fock orbitals with a frozen core, in def2-TZVPP, plus MP2's change on going to def2-QZVPP. It isn't extrapolated to a complete basis. Transition metals' outer s and p shells, and the d shells of Ga to Br and In to I, are correlated in these valence bases with no counterpoise correction, which overbinds their saddles and complexes (by up to 26 kJ/mol, or 39%, in a few tests in MP2).", "thermal_terms": "Ideal gases at 1 bar, of rigid rotors with unscaled harmonic vibrations, each in one conformer. The entropy of modes under about 100 cm⁻¹ is damped by Grimme's formula. All the methods share these terms.", "rates": "Transition-state theory from the free reactants over each saddle, with Eckart's tunnelling. That is in series with their meeting, as hard spheres 5 Å across, and with the products' parting, by detailed balance with such a meeting (or for a single product, with its falling apart at kT/h). They're forward rates, in the limit of high pressure, with any complex in a steady state. An error of 10 kJ/mol changes one eightfold at 300 °C. The shared entropies' error can be tenfold too, and isn't in the spread."}, "known_errors": ["Against measurements on small molecules, ωB97M-V missed three of our five marks. Its reaction enthalpies are off by 7 kJ/mol on average (8%) in 27 cases with no transition metal, which passed, and by 20 (24%) in 14 with one, which missed. Its 16 rates of abstraction are off threefold on average, which passed. Its 12 other rates are off twentyfold, and their changes between like cases by 106%, which missed. The worst are its only two of transition metals: Ti(NMe2)4 with NH3 is ten million times too slow, for no known reason, and Fe(CO)4 with H2, which changes spin, 20,000 times too fast. Its 20 activation energies are off by 7 kJ/mol (42%), which missed. In that order CCSD(T), which lacks that Ti case, is off by 6%, 16%, elevenfold, eightfold and 21%. Four more cases have no calculated rate. Nearly all the rates are of silanes and germanes, and none is of Mo, W, Ru, Rh or Ir, nor of an exchange between centres, a silylation, an addition to an oxo or a transfer of O.", "In 47 random cases with a rate, most of them small, a separate search from other random starts gave one over ten times higher in 1 (2%), by 300,000 times, and over ten times lower in 2.", "DFT refines only the potential's lowest saddle for a stage, unless that fails. "], "molecules": {"WO(OH)3Cl": {"spin": "singlet", "reacting_bonds": ["W–Cl 2.38 Å, order 0.90"], "charges_e": ["W +0.86"], "dipole_D": 3.22, "symmetry_number": 1}, "H2O": {"spin": "singlet", "reacting_bonds": ["H–O 0.96 Å, order 1.00"], "dipole_D": 2.05, "symmetry_number": 2}, "WO(OH)4": {"spin": "singlet", "reacting_bonds": ["W–O 1.90 Å, order 1.10"], "charges_e": ["W +0.90"], "dipole_D": 3.22, "symmetry_number": 1}, "HCl": {"spin": "singlet", "reacting_bonds": ["H–Cl 1.28 Å, order 0.99"], "dipole_D": 1.26, "symmetry_number": 1}}, "reaction_enthalpy_at_298_K_kJ_mol": {"ωB97M-V": 22.3, "PW6B95-D3(BJ)": 26.5, "PBE0-D3(BJ)": 28.1, "r²SCAN-D4": 22.9, "CCSD(T)": 24.3, "range": "5.8 kJ/mol, 23% of their mean size", "signs": "agree"}, "of_which_zero_point_kJ_mol": -5.2, "reaction_entropy_at_298_K_J_mol_K": -2.6, "ωB97M-V_reaction_free_energy_at_1_bar_kJ_mol": {"100 °C": 23.2, "200 °C": 23.2, "300 °C": 23.2, "400 °C": 23.0}, "paths": [{"whole_spin": "singlet", "tries": 348, "path": "The lowest found. A lower one may exist.", "stages": [{"saddle_between": "the reactants' complex and the products' complex, by descents in DFT", "imaginary_mode_cm-1": "285i", "enthalpy_over_the_free_reactants_at_298_K_kJ_mol": {"ωB97M-V": 1.6, "PW6B95-D3(BJ)": 4.4, "PBE0-D3(BJ)": -0.9, "r²SCAN-D4": -12.0, "CCSD(T)": 4.8, "range": "16.8 kJ/mol, of values near zero", "signs": "differ"}, "of_which_zero_point_kJ_mol": 0.2, "entropy_at_298_K_J_mol_K": -158.8, "parting": ["W–Cl 3.07 Å, order 0.26", "H–O 1.42 Å, order 0.24"], "forming": ["W–O 2.05 Å, order 0.73", "H–Cl 1.41 Å, order 0.70"], "charge_on_the_first_reactants_atoms_e": 0.01, "structure_Å": "W 0.00 0.00 0.00; Cl -2.25 -1.62 -1.31; O 0.85 -1.06 -1.32; H 0.32 -1.59 -1.93; O -1.47 0.43 1.11; H -1.87 -0.22 1.70; O -0.45 1.43 -1.12; H -1.32 1.52 -1.52; O 1.35 0.53 0.84; O -0.48 -1.82 0.81; H -1.50 -1.99 -0.18; H 0.20 -2.48 0.66"}], "lowest_complexes_found": [{"what": "the reactants' complex", "enthalpy_over_the_free_reactants_at_298_K_kJ_mol": {"ωB97M-V": -55.4, "PW6B95-D3(BJ)": -50.5, "PBE0-D3(BJ)": -49.1, "r²SCAN-D4": -53.6, "range": "6.3 kJ/mol, 12% of their mean size", "signs": "agree"}, "entropy_at_298_K_J_mol_K": -138.6, "parting": ["W–Cl 2.41 Å, order 0.89", "H–O 0.97 Å, order 0.96"], "forming": ["W–O 2.46 Å, order 0.25", "H–Cl 3.05 Å, order 0.00"], "charge_on_the_first_reactants_atoms_e": -0.17}]}], "rates": {"°C": [100, 200, 300, 400], "log10_rate_constant_cm3_per_molecule_and_s": {"ωB97M-V": [-14.9, -14.7, -14.5, -14.4], "PW6B95-D3(BJ)": [-15.3, -15.0, -14.8, -14.6], "PBE0-D3(BJ)": [-14.6, -14.4, -14.3, -14.2], "r²SCAN-D4": [-13.2, -13.2, -13.3, -13.3], "CCSD(T)": [-15.4, -15.1, -14.8, -14.6], "range": [2.2, 1.9, 1.5, 1.3]}, "ωB97M-V_log10_chance_per_collision": [-5.7, -5.5, -5.4, -5.2], "ωB97M-V_limited_at_300_°C_by": "a saddle", "ωB97M-V_tunnelling_factor_at_the_highest_saddle": [1.0, 1.0, 1.0, 1.0]}, "run_times": ["search over shapes, conformers and spins, with the learned potential OrbMol-v2, 4 runs (2 to 10 atoms): 10 to 58 s each on 4 vCPUs (AMD EPYC, Intel Xeon).", "ωB97X-D3(BJ) relaxations and vibrations, and single points in four functionals, in PySCF, 2 runs (9 to 10 atoms): 645 to 814 s each on 8 vCPUs (AMD EPYC, Intel Xeon).", "ωB97X-D3(BJ) relaxations and vibrations, and single points in four functionals, in PySCF, 2 runs (2 to 3 atoms): 8 to 18 s each on 4 vCPUs (AMD EPYC).", "search for a reaction's path, with the learned potential OrbMol-v2, 2 runs (12 atoms): 506 to 650 s each on 16 vCPUs (AMD EPYC).", "ωB97X-D3(BJ) saddle search and vibrations, and single points in four functionals, in PySCF (12 atoms): 1,340 s on 8 vCPUs (AMD EPYC).", "ωB97X-D3(BJ) relaxation of a complex, its vibrations, and single points in four functionals, in PySCF (12 atoms): 1,117 s on 8 vCPUs (AMD EPYC).", "CCSD(T) in a triple-zeta basis, and MP2 in that and a quadruple-zeta one, in PySCF, 3 runs (9 to 12 atoms): 780 to 2,495 s each on 16 vCPUs (AMD EPYC, Intel Xeon).", "CCSD(T) in a triple-zeta basis, and MP2 in that and a quadruple-zeta one, in PySCF, 2 runs (2 to 3 atoms): 4 to 5 s each on 4 vCPUs (AMD EPYC)."]}